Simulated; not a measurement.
{"material": "P-3m1 Cs₂PtC₂(10-10) on Cm AlGa₃N₄(010) [wurtzite (11-20)]", "family": "junctions of semiconductors and insulators", "design": {"substrate": "AlGa3N4", "film": "Cs2PtC2", "fit": 1}, "method": "One abrupt interface between two stoichiometric slabs in vacuum, at 0 K, with the film strained to the substrate. Indices are on the axes of each space group's standard setting. Each crystal was relaxed beforehand in r²SCAN+rVV10 in VASP. The learned potential PET-MAD ranked its faces and endings, and with D3 chose the arrangement, and but for magnetic metals and some other magnets set the film's thinning and inner displacements and each slab's far face, which DFT holds as they are. r²SCAN+rVV10 in our DFT code (PAW, 480 eV, dipole correction) relaxed up to 6 Å on each side of the interface, and the same atoms of each slab alone, for up to three pairs of endings. The values are those of the pair with the highest work of separation less the cost of its two cuts, which is the potential's less what the bare slabs gain in DFT. Band edges are those of the unstrained bulk crystals in HSE06, plus any spin–orbit shift from r²SCAN in VASP, lined up by the atoms' potentials in each slab's middle, and followed to the interface along any field there.", "check_against_measurements": {"summary": "The valence offsets were compared with published measurements on 103 pairs, whatever face was measured, and the conduction offsets on 40, many of them derived from measured gaps. They were 0.91 and 0.93 eV off (root mean square). Half of the valence offsets were within 0.38 eV, but 19 missed by over 1 eV, and the worst by 3.9 eV. Sorted afterwards, those with a face that is said to be made neutral by a partly filled plane, or with a warning of a field, did no better than predicting no change, and those with a gap of over 6 eV were about 1.2 eV off. The work and the dipole are unchecked. About a fifth of the library was added after this comparison: most of its magnets, ordered alloys and semimetals, every crystal of over 24 atoms, and those with Pr, Nd or a noble gas.", "properties": {"valence offset": {"bar": "missed, with a mean error in a change of 0.92 eV, against a bar of 0.35 and 1.76 for predicting no change", "least_change_taken_as_resolved": "0.95 eV"}, "conduction offset": {"bar": "missed, with a mean error in a change of 0.70 eV, against a bar of 0.35 and 1.42 for predicting no change", "least_change_taken_as_resolved": "0.95 eV"}}}, "known_limit": "Our DFT code often warns that a k-mesh, which is shifted off Γ, lacks the crystal's symmetry. For 107 bulk crystals with that warning, the HSE06 gaps were within 0.1 eV of VASP's. Its effect on the slabs is untested.", "warnings": ["AlGa₃N₄ is a small ordered cell, which stands for a crystal whose mixed atoms are usually disordered. Its gap and band edges may differ from a random one's by a few tenths of an eV.", "Nothing tests how far the two crystals would react in time, or whether this interface could be grown. Other faces, endings or oxygen contents can give very different values."], "caution": "Some of these results are doubtful; see the notes after them.", "substrate": {"formula": "AlGa3N4", "space_group": "Cm", "lattice_lengths_A": [11.642, 3.161, 5.475], "face": "(010)", "cells_in_the_ending": 1, "outer_planes_before_relaxing": "AlGa₃N₄, AlGa₃N₄ at 1.6 Å", "on_the_relaxed_bare_face": "each element's outermost atom lies at a depth of 0.0 Å for N, 0.2 Å for Ga and 0.3 Å for Al", "hse06_gap_eV": 3.73, "r2scan_rvv10_gap_without_spin_orbit_coupling_eV": 2.87, "spin_orbit_coupling_included": true, "bare_ionisation_energy_eV": 6.68, "bare_electron_affinity_eV": 2.95}, "film": {"formula": "Cs2PtC2", "space_group": "P-3m1", "lattice_lengths_A": [5.638, 5.638, 5.199], "face": "(10-10)", "cells_in_the_ending": 1, "outer_planes_before_relaxing": "Cs, PtC₂ at 1.6 Å", "on_the_relaxed_bare_face": "each element's outermost atom lies at a depth of 0.0 Å for Cs, 1.6 Å for C and 1.6 Å for Pt", "note": "The lattice lengths are the unstrained crystal's, and the bare levels the strained film's.", "hse06_gap_eV": 1.51, "r2scan_rvv10_gap_without_spin_orbit_coupling_eV": 1.31, "spin_orbit_coupling_included": true, "bare_ionisation_energy_eV": 1.67, "bare_electron_affinity_eV": 0.15}, "fit": "2 cells of Cs₂PtC₂(10-10) on 1 of AlGa₃N₄(010), with [1-210] along [001], in 56.3 Å² and 146 atoms; the film is strained by −1.2% and −2.9% in the plane and +2.3% along its normal", "values": {"valence_offset_eV": 3.76, "conduction_offset_eV": 1.54, "work_of_separation_J_per_m2": 0.3, "shortest_distance_across_A": 3.45, "interface_dipole_eV": -1.26, "alignment": "a broken gap (type III), with the lower conduction edge in AlGa₃N₄ and the higher valence edge in Cs₂PtC₂"}, "standard_errors": {"valence_offset_eV": 0.2, "conduction_offset_eV": 0.2, "interface_dipole_eV": 0.2}, "definitions": {"valence_offset_eV": "The film's valence edge less the substrate's.", "conduction_offset_eV": "The film's conduction edge less the substrate's.", "work_of_separation_J_per_m2": "The energy to part the interface into two relaxed slabs, with the film still strained.", "shortest_distance_across_A": "The shortest distance between an atom of the substrate and one of the film.", "interface_dipole_eV": "How far joining raises the film's levels against the substrate's, from where a common vacuum level puts them.", "standard_errors": "Rough allowances for tied endings, a field in a slab, charge in r²SCAN's bands or a semimetal's gap on the k-mesh. They aren't statistical, and leave out the method's own error."}, "search": ["the learned potential PET-MAD, with D3's dispersion, relaxed 32 placings, and has a work of separation of 0.54 J/m² for this one", "AlGa₃N₄ ends, before relaxing and in one cell of its face, in AlGa₃N₄, AlGa₃N₄ at 1.6 Å", "Cs₂PtC₂ ends, before relaxing and in one cell of its face, in Cs, PtC₂ at 1.6 Å", "AlGa₃N₄'s indices are on its ordered cell's axes, and its (010) is the (11-20) face of its parent wurtzite"], "other_endings": [], "bonding": "shortest distance across 3.45 Å (Cs–N, the film's atom first); contacts within 1.17 times their covalent radii and 0.7 Å of both atoms' shortest: Cs–N 7.1 per nm² at 3.45–3.51 Å, Cs–Ga 5.3 per nm² at 3.71–3.76 Å, Cs–Al 1.8 per nm² at 3.83 Å", "structure": {"cell_A": [[5.475, 0.0, 0.0], [0.001, 10.274, 0.0], [0.0, 0.0, 57.6]], "symbols": "Ga Ga Ga Al N N N N Ga Ga Ga Al N N N N Ga Ga Ga Al N N N N Ga Ga Ga Al N N N N Ga Ga Ga Al N N N N Ga Ga Ga Al N N N N Ga Ga Ga Al N N N N Ga Ga Ga Al N N N N Ga Ga Ga Al N N N N Ga Ga Ga Al N N N N Ga Ga Ga Al N N N N Ga Ga Ga Al N N N N Cs Pt C C Cs Cs Pt C C Cs Cs Pt C C Cs Cs Pt C C Cs Cs Pt C C Cs Cs Pt C C Cs Cs Pt C C Cs Cs Pt C C Cs Cs Pt C C Cs Cs Pt C C Cs", "substrate_atoms": 96, "positions_from_the_learned_potential_A": [[2.54, 5.03, 7.34], [1.08, 2.45, 7.36], [2.56, 10.17, 7.34], [1.09, 7.61, 7.38], [2.76, 3.22, 7.2], [0.88, 0.65, 7.09], [2.71, 8.36, 7.15], [0.9, 5.85, 7.13], [5.45, 0.0, 8.66], [3.67, 7.72, 8.67], [5.46, 5.15, 8.66], [3.66, 2.59, 8.69], [0.04, 8.32, 8.73], [3.65, 5.78, 8.7], [5.44, 3.2, 8.71], [3.65, 0.69, 8.7], [2.73, 5.14, 10.31], [0.92, 2.58, 10.32], [2.74, 0.01, 10.32], [0.92, 7.72, 10.32], [2.78, 3.17, 10.3], [0.9, 0.63, 10.28], [2.71, 8.34, 10.29], [0.91, 5.81, 10.29], [5.48, 10.27, 11.87], [3.65, 7.72, 11.87], [0.01, 5.16, 11.87], [3.65, 2.59, 11.87], [0.04, 8.31, 11.87], [3.65, 5.77, 11.87], [5.44, 3.21, 11.87], [3.66, 0.69, 11.87], [2.74, 5.14, 13.46], [0.91, 2.58, 13.46], [2.75, 0.02, 13.46], [0.92, 7.72, 13.46], [2.78, 3.17, 13.46], [0.91, 0.64, 13.46], [2.7, 8.34, 13.46], [0.92, 5.83, 13.46], [5.48, 10.27, 15.04], [3.65, 7.72, 15.04], [0.01, 5.16, 15.04], [3.65, 2.59, 15.04], [0.04, 8.31, 15.04], [3.65, 5.77, 15.04], [5.44, 3.21, 15.04], [3.66, 0.69, 15.04], [2.74, 5.14, 16.62], [0.91, 2.58, 16.62], [2.75, 0.02, 16.62], [0.92, 7.72, 16.62], [2.78, 3.17, 16.62], [0.91, 0.64, 16.62], [2.7, 8.34, 16.62], [0.92, 5.83, 16.62], [5.48, 10.27, 18.2], [3.65, 7.72, 18.2], [0.01, 5.16, 18.2], [3.65, 2.59, 18.2], [0.04, 8.31, 18.2], [3.65, 5.77, 18.2], [5.44, 3.21, 18.2], [3.66, 0.69, 18.2], [2.74, 5.14, 19.77], [0.92, 2.58, 19.76], [2.75, 0.02, 19.77], [0.92, 7.72, 19.76], [2.78, 3.18, 19.77], [0.92, 0.64, 19.78], [2.7, 8.34, 19.78], [0.92, 5.83, 19.79], [5.47, 10.27, 21.32], [3.66, 7.71, 21.31], [5.47, 5.15, 21.32], [3.66, 2.58, 21.31], [0.05, 8.31, 21.36], [3.64, 5.77, 21.38], [5.45, 3.2, 21.37], [3.65, 0.68, 21.38], [2.71, 5.13, 22.98], [0.95, 2.58, 22.95], [2.72, 0.01, 22.97], [0.94, 7.72, 22.94], [2.79, 3.18, 22.92], [0.9, 0.64, 22.96], [2.71, 8.34, 22.95], [0.9, 5.82, 22.97], [5.24, 10.13, 24.27], [3.85, 7.57, 24.25], [5.26, 5.0, 24.27], [3.88, 2.44, 24.21], [0.05, 8.33, 24.48], [3.6, 5.77, 24.58], [0.01, 3.2, 24.54], [3.62, 0.71, 24.55], [1.45, 8.18, 50.51], [4.2, 4.96, 48.88], [4.19, 8.16, 48.83], [4.19, 6.9, 48.86], [1.45, 6.2, 47.13], [4.2, 8.56, 45.57], [1.49, 4.86, 43.88], [1.41, 8.05, 43.87], [1.56, 6.8, 43.89], [4.24, 6.28, 42.2], [1.46, 8.56, 40.57], [4.23, 4.86, 38.89], [4.15, 8.05, 38.88], [4.3, 6.8, 38.9], [1.51, 6.28, 37.2], [4.2, 8.56, 35.58], [1.49, 4.86, 33.89], [1.41, 8.05, 33.88], [1.56, 6.8, 33.9], [4.27, 6.4, 32.15], [1.51, 8.75, 30.49], [4.24, 5.06, 28.9], [4.23, 8.25, 28.87], [4.23, 6.99, 28.91], [1.49, 6.67, 27.03], [1.45, 3.04, 50.51], [4.2, 10.1, 48.88], [4.19, 3.02, 48.83], [4.19, 1.76, 48.86], [1.45, 1.06, 47.13], [4.2, 3.42, 45.57], [1.49, 10.0, 43.88], [1.41, 2.91, 43.87], [1.56, 1.66, 43.89], [4.24, 1.14, 42.2], [1.46, 3.42, 40.57], [4.23, 10.0, 38.89], [4.15, 2.91, 38.88], [4.3, 1.66, 38.9], [1.51, 1.14, 37.2], [4.2, 3.42, 35.58], [1.49, 10.0, 33.89], [1.41, 2.91, 33.88], [1.56, 1.66, 33.9], [4.27, 1.27, 32.15], [1.51, 3.62, 30.49], [4.24, 10.19, 28.89], [4.24, 3.12, 28.87], [4.24, 1.85, 28.9], [1.49, 1.52, 27.03]], "relaxed_positions_A": [[2.54, 5.03, 7.34], [1.08, 2.45, 7.36], [2.56, 10.17, 7.34], [1.09, 7.61, 7.38], [2.76, 3.22, 7.2], [0.88, 0.65, 7.09], [2.71, 8.36, 7.15], [0.9, 5.85, 7.13], [5.45, 0.0, 8.66], [3.67, 7.72, 8.67], [5.46, 5.15, 8.66], [3.66, 2.59, 8.69], [0.04, 8.32, 8.73], [3.65, 5.78, 8.7], [5.44, 3.2, 8.71], [3.65, 0.69, 8.7], [2.73, 5.14, 10.31], [0.92, 2.58, 10.32], [2.74, 0.01, 10.32], [0.92, 7.72, 10.32], [2.78, 3.17, 10.3], [0.9, 0.63, 10.28], [2.71, 8.34, 10.29], [0.91, 5.81, 10.29], [5.48, 10.27, 11.87], [3.65, 7.72, 11.87], [0.01, 5.16, 11.87], [3.65, 2.59, 11.87], [0.04, 8.31, 11.87], [3.65, 5.77, 11.87], [5.44, 3.21, 11.87], [3.66, 0.69, 11.87], [2.74, 5.14, 13.46], [0.91, 2.58, 13.46], [2.75, 0.02, 13.46], [0.92, 7.72, 13.46], [2.78, 3.17, 13.46], [0.91, 0.64, 13.46], [2.7, 8.34, 13.46], [0.92, 5.83, 13.46], [5.48, 10.27, 15.04], [3.65, 7.72, 15.04], [0.01, 5.16, 15.04], [3.65, 2.59, 15.04], [0.04, 8.31, 15.04], [3.65, 5.77, 15.04], [5.44, 3.21, 15.04], [3.66, 0.69, 15.04], [2.74, 5.14, 16.62], [0.91, 2.58, 16.62], [2.75, 0.02, 16.62], [0.92, 7.72, 16.62], [2.78, 3.17, 16.62], [0.91, 0.64, 16.62], [2.7, 8.34, 16.62], [0.92, 5.83, 16.62], [5.48, 10.27, 18.2], [3.65, 7.72, 18.2], [0.01, 5.16, 18.2], [3.65, 2.59, 18.2], [0.04, 8.31, 18.2], [3.65, 5.77, 18.2], [5.44, 3.21, 18.2], [3.66, 0.69, 18.2], [2.74, 5.14, 19.78], [0.91, 2.58, 19.78], [2.75, 0.02, 19.78], [0.92, 7.72, 19.78], [2.78, 3.18, 19.77], [0.91, 0.64, 19.78], [2.71, 8.34, 19.78], [0.92, 5.82, 19.78], [5.47, 10.27, 21.35], [3.66, 7.72, 21.34], [5.47, 5.15, 21.35], [3.66, 2.58, 21.33], [0.05, 8.31, 21.35], [3.64, 5.77, 21.37], [5.46, 3.2, 21.36], [3.65, 0.68, 21.36], [2.71, 5.14, 22.99], [0.94, 2.58, 22.97], [2.72, 0.02, 22.99], [0.93, 7.73, 22.96], [2.79, 3.19, 22.93], [0.9, 0.64, 22.97], [2.71, 8.35, 22.95], [0.91, 5.82, 22.97], [5.27, 10.16, 24.35], [3.82, 7.6, 24.33], [5.29, 5.03, 24.35], [3.85, 2.48, 24.29], [0.03, 8.35, 24.46], [3.6, 5.78, 24.57], [0.01, 3.22, 24.51], [3.63, 0.72, 24.52], [1.42, 8.24, 50.41], [4.17, 5.02, 48.79], [4.16, 8.22, 48.73], [4.17, 6.96, 48.77], [1.42, 6.26, 47.03], [4.17, 8.62, 45.47], [1.46, 4.92, 43.79], [1.39, 8.11, 43.77], [1.53, 6.86, 43.8], [4.22, 6.34, 42.1], [1.43, 8.62, 40.48], [4.2, 4.92, 38.79], [4.12, 8.11, 38.78], [4.27, 6.86, 38.8], [1.48, 6.34, 37.11], [4.17, 8.62, 35.48], [1.46, 4.92, 33.79], [1.39, 8.11, 33.78], [1.53, 6.86, 33.81], [4.24, 6.43, 32.11], [1.5, 8.78, 30.51], [4.25, 5.01, 28.79], [4.24, 8.21, 28.78], [4.24, 6.95, 28.82], [1.5, 6.76, 27.17], [1.42, 3.1, 50.41], [4.17, 10.16, 48.79], [4.16, 3.08, 48.73], [4.17, 1.82, 48.77], [1.42, 1.12, 47.03], [4.17, 3.48, 45.47], [1.46, 10.06, 43.79], [1.39, 2.97, 43.77], [1.53, 1.72, 43.8], [4.22, 1.2, 42.1], [1.43, 3.48, 40.48], [4.2, 10.06, 38.79], [4.12, 2.97, 38.78], [4.27, 1.72, 38.8], [1.48, 1.2, 37.11], [4.17, 3.48, 35.48], [1.46, 10.06, 33.79], [1.39, 2.97, 33.78], [1.53, 1.72, 33.81], [4.24, 1.3, 32.11], [1.5, 3.65, 30.5], [4.25, 10.15, 28.79], [4.23, 3.08, 28.78], [4.23, 1.81, 28.82], [1.5, 1.6, 27.18]], "largest_force_eV_per_A": 0.027}, "notes_on_the_results": {"warnings": ["In r²SCAN's narrower gaps the two crystals' bands overlap, so charge that passes between them may make the offsets too small."]}, "run_times": ["structure search with the learned potential PET-MAD and D3 (146 atoms): 410 s on 16 vCPUs (AMD EPYC).", "r²SCAN+rVV10 potentials and edges of a bulk crystal in our DFT code, 2 runs (5 to 8 atoms): 6 to 8 s each on 16 vCPUs (AMD EPYC, Intel Xeon).", "HSE06 band edges of a bulk crystal in our DFT code, 2 runs (5 to 8 atoms): 8 to 14 s each on 16 vCPUs (AMD EPYC, Intel Xeon).", "r²SCAN+rVV10 relaxation of a slab in our DFT code, 3 runs (50 to 146 atoms): 64 to 757 s each on 16 vCPUs (Intel Xeon).", "r²SCAN+rVV10 single point of a slab in our DFT code, 3 runs (50 to 146 atoms): 42 to 157 s each on 16 vCPUs (Intel Xeon)."]}